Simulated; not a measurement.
{"series": "Adsorption of Ti(OMe)4 on monoclinic HfO₂(-111)", "what_changes": "how the surface is ended", "about": "These values are gathered from the members' own records, and the series may have further members that aren't given here. A pair of members is compared in the methods that have both. The methods disagree on it if two put it in opposite orders, each by more than any stated margin, and it's otherwise too close to tell if one is within that margin. Signs are counted likewise. A percentage is null where the mean size is within the margin. Agreement between methods doesn't show that they're right.", "quantities": [{"quantity": "adsorption energy, in eV", "methods_and_checks": ["Plane-wave PAW DFT, with one adsorbate in a periodic slab's cell. A learned potential proposed the poses, r²SCAN+rVV10 relaxed the best, and the other functionals took its lowest structure, which they relaxed again on metals and left as it was elsewhere, so another form may be lower in them. Each value is for the lowest structure found in which the adsorbate stays whole, counted from the clean slab and the free adsorbate, and is negative for binding. A member that reacted in every start, or in effect in its lowest structure, is missing. Reactions weren't searched for and no barrier was calculated, so a member with no remark on a lower product may be only metastable too. Members can also differ in their cell, as each one's coverage shows, and unlike surfaces in their slab's thickness and in how fully they're ended."], "members": [{"member": "bare monoclinic HfO₂(-111)", "note": "0.8 per nm²; Ti bonded to the surface's O at 1.91 Å; counted from the monomer, though its vapour can be largely dimers; its class is unchecked against measurements", "r²SCAN+rVV10": -3.92, "rev-vdW-DF2": -3.22, "RPBE-D3": -2.67, "HSE06-D3": -3.89, "ωB97M-V": -4.01}, {"member": "fluorinated monoclinic HfO₂(-111), with 18.3 F per nm²", "note": "0.8 per nm²; O bonded to the surface's Hf at 2.12 Å, with 3 Hf–O and 4 Hf–F bonds of the slab opened; counted from a metastable form of the clean slab; counted from the monomer, though its vapour can be largely dimers; its class is unchecked against measurements", "r²SCAN+rVV10": -2.44, "rev-vdW-DF2": -2.1, "RPBE-D3": -2.12, "HSE06-D3": -2.41, "ωB97M-V": -2.46}, {"member": "hydroxylated monoclinic HfO₂(-111), with 2.3 terminal OH and 2.3 bridging OH per nm²", "note": "0.8 per nm²; Ti bonded to the surface's O at 1.93 Å, with 1 Hf–O bond of the slab opened; counted from the monomer, though its vapour can be largely dimers; its class is unchecked against measurements", "r²SCAN+rVV10": -3.87, "rev-vdW-DF2": -3.18, "RPBE-D3": -2.78, "HSE06-D3": -3.88, "ωB97M-V": -3.92}], "agreement": {"margin": 0.05, "all methods": {"on_each_member's_sign": {"agree": 3, "disagree": 0}, "on_each_pair's_order": {"agree": 2, "disagree": 1}}, "rev-vdW-DF2 against r²SCAN+rVV10": {"on_each_member's_sign": {"agree": 3, "disagree": 0}, "on_each_pair's_order": {"agree": 2, "disagree": 0, "too_close_to_tell": 1}, "mean_difference": 0.577, "mean_absolute_difference_as_percent_of_the_mean_size": 16.9, "mean_absolute_difference_in_changes_between_members_as_percent_of_their_mean_size": 24.3}, "RPBE-D3 against r²SCAN+rVV10": {"on_each_member's_sign": {"agree": 3, "disagree": 0}, "on_each_pair's_order": {"agree": 2, "disagree": 0, "too_close_to_tell": 1}, "mean_difference": 0.887, "mean_absolute_difference_as_percent_of_the_mean_size": 26.0, "mean_absolute_difference_in_changes_between_members_as_percent_of_their_mean_size": 62.8}, "HSE06-D3 against r²SCAN+rVV10": {"on_each_member's_sign": {"agree": 3, "disagree": 0}, "on_each_pair's_order": {"agree": 2, "disagree": 0, "too_close_to_tell": 1}, "mean_difference": 0.0167, "mean_absolute_difference_as_percent_of_the_mean_size": 0.7, "mean_absolute_difference_in_changes_between_members_as_percent_of_their_mean_size": 2.7}, "ωB97M-V against r²SCAN+rVV10": {"on_each_member's_sign": {"agree": 3, "disagree": 0}, "on_each_pair's_order": {"agree": 2, "disagree": 0, "too_close_to_tell": 1}, "mean_difference": -0.0533, "mean_absolute_difference_as_percent_of_the_mean_size": 1.6, "mean_absolute_difference_in_changes_between_members_as_percent_of_their_mean_size": 4.7}}}]}